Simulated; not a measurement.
{"series": "Adsorption of SiMe4 on bixbyite In₂O₃(111)", "what_changes": "how the surface is ended", "about": "These values are gathered from the members' own records, and the series may have further members that aren't given here. A pair of members is compared in the methods that have both. The methods disagree on it if two put it in opposite orders, each by more than any stated margin, and it's otherwise too close to tell if one is within that margin. Signs are counted likewise. A percentage is null where the mean size is within the margin. Agreement between methods doesn't show that they're right.", "quantities": [{"quantity": "adsorption energy, in eV", "methods_and_checks": ["Plane-wave PAW DFT, with one adsorbate in a periodic slab's cell. A learned potential proposed the poses, r²SCAN+rVV10 relaxed the best, and the other functionals took its lowest structure, which they relaxed again on metals and left as it was elsewhere, so another form may be lower in them. Each value is for the lowest structure found in which the adsorbate stays whole, counted from the clean slab and the free adsorbate, and is negative for binding. A member that reacted in every start, or in effect in its lowest structure, is missing. Reactions weren't searched for and no barrier was calculated, so a member with no remark on a lower product may be only metastable too. Members can also differ in their cell, as each one's coverage shows, and unlike surfaces in their slab's thickness and in how fully they're ended."], "members": [{"member": "bare bixbyite In₂O₃(111)", "note": "0.6 per nm²; no bond to the surface; its class is unchecked against measurements; its own record has a doubt", "r²SCAN+rVV10": -0.73, "rev-vdW-DF2": -0.54, "RPBE-D3": -0.61, "HSE06-D3": -0.81, "ωB97M-V": -0.75}, {"member": "fluorinated bixbyite In₂O₃(111), with 3.4 bridging F per nm²", "note": "0.6 per nm²; no bond to the surface; its class is unchecked against measurements; its own record has a doubt", "r²SCAN+rVV10": -0.71, "rev-vdW-DF2": -0.52, "RPBE-D3": -0.5, "HSE06-D3": -0.79, "ωB97M-V": -0.71}, {"member": "hydroxylated bixbyite In₂O₃(111), with 3.4 bridging OH per nm²", "note": "0.6 per nm²; no bond to the surface; its class is unchecked against measurements; its own record has a doubt", "r²SCAN+rVV10": -0.6, "rev-vdW-DF2": -0.46, "RPBE-D3": -0.56, "HSE06-D3": -0.69, "ωB97M-V": -0.62}], "agreement": {"margin": 0.05, "all methods": {"on_each_member's_sign": {"agree": 3, "disagree": 0}, "on_each_pair's_order": {"agree": 0, "disagree": 1, "too_close_to_tell": 2}}, "rev-vdW-DF2 against r²SCAN+rVV10": {"on_each_member's_sign": {"agree": 3, "disagree": 0}, "on_each_pair's_order": {"agree": 2, "disagree": 0, "too_close_to_tell": 1}, "mean_difference": 0.173, "mean_absolute_difference_as_percent_of_the_mean_size": 25.5, "mean_absolute_difference_in_changes_between_members_as_percent_of_their_mean_size": 38.5}, "RPBE-D3 against r²SCAN+rVV10": {"on_each_member's_sign": {"agree": 3, "disagree": 0}, "on_each_pair's_order": {"agree": 0, "disagree": 1, "too_close_to_tell": 2}, "mean_difference": 0.123, "mean_absolute_difference_as_percent_of_the_mean_size": 18.1, "mean_absolute_difference_in_changes_between_members_as_percent_of_their_mean_size": 130.8}, "HSE06-D3 against r²SCAN+rVV10": {"on_each_member's_sign": {"agree": 3, "disagree": 0}, "on_each_pair's_order": {"agree": 2, "disagree": 0, "too_close_to_tell": 1}, "mean_difference": -0.0833, "mean_absolute_difference_as_percent_of_the_mean_size": 12.3, "mean_absolute_difference_in_changes_between_members_as_percent_of_their_mean_size": 7.7}, "ωB97M-V against r²SCAN+rVV10": {"on_each_member's_sign": {"agree": 3, "disagree": 0}, "on_each_pair's_order": {"agree": 2, "disagree": 0, "too_close_to_tell": 1}, "mean_difference": -0.0133, "mean_absolute_difference_as_percent_of_the_mean_size": 2.0, "mean_absolute_difference_in_changes_between_members_as_percent_of_their_mean_size": 15.4}}}]}